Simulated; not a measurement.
{"formula": "Li5BS4", "space_group": "Pmmn", "property": "effective masses", "method": {"name": "r²SCAN without spin–orbit coupling or phonons, as the bare bands' conductivity masses, averaged over each edge's carriers at 300 K", "program": "The DFT code and BoltzTraP2 26.3.1", "known_error": "In our tests against HSE06 with spin–orbit coupling, r²SCAN's mean masses were 8% off for the electrons of 12 semiconductors and 13% off for the holes of nine, which were mostly too light."}, "notes": ["A carrier's mass is the harmonic mean over directions.", "The distance to the next band is the least at one k-point, among the states within 0.1 eV of the edge.", "Coordinates of k are in the reciprocal axes of the conventional cell.", "The remaining notes are on the crystal's structure and ground state.", "The gap in r²SCAN is typically 20 to 30% too narrow, by our tests."], "values": {"electron_mass_mₑ": 0.64, "electron_masses_by_direction_mₑ": {"along a": 0.54, "along b": 0.61, "along c": 0.84}, "electron_density_of_states_mass_mₑ": 0.99, "effective_density_of_conduction_states_at_300_K_per_cm3": 2.5e+19, "conduction_bottom_at": "near k = (0, 0, 0.21)", "distance_to_the_next_conduction_band_eV": 0.33, "hole_mass_mₑ": 1.5, "hole_masses_by_direction_mₑ": {"along a": 0.63, "along b": 5.3, "along c": 6.1}, "hole_density_of_states_mass_mₑ": 2.7, "effective_density_of_valence_states_at_300_K_per_cm3": 1.1e+20, "valence_top_at": "Γ", "distance_to_the_next_valence_band_eV": 0.0}, "structure": {"origin_choice": 2, "cell": {"a": 7.413, "b": 7.66, "c": 5.679}, "sites": [["Li", "2a", 0.25, 0.25, 0.1717], ["Li", "8g", 0.0112, 0.5454, 0.2572], ["B", "2b", 0.25, 0.75, 0.7727], ["S", "4e", 0.25, -0.0379, 0.9687], ["S", "4f", -0.0275, 0.25, 0.4157]], "relaxed_in": "r²SCAN", "starting_structure": "a guess, made by putting other elements into a known structure and scaling its cell"}, "ground_state": {"method": "r²SCAN", "program": "dft", "energy_above_hull_meV_per_atom": 50, "magnetic_order": "none"}, "run_times": {"this_property": ["r²SCAN single point with band energies, 5 runs (20 atoms, 36 k-points): from 5 s (bands at 39 k-points) to 21 s (bands at 320 k-points) on 16 vCPUs, summing to 68 s.", "r²SCAN single point with band energies (20 atoms, 36 k-points, bands at 1 k-point): 7 s on 4 vCPUs (Intel Xeon).", "BoltzTraP2, band interpolation and Boltzmann transport (20 atoms, 9 bands, 450 irreducible k-points): 7 s on 4 vCPUs (AMD EPYC).", "Together these used 19 vCPU-minutes."]}}